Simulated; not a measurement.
{"formula": "Ca2Ru2O7", "space_group": "Ima2", "property": "orbital make-up of the electronic states", "method": {"name": "r²SCAN, with Löwdin's projections of the states", "program": "our DFT code", "known_error": "In our tests on 61 crystals, our DFT code and VASP agreed within 0.05 eV on a centre and 1 point on a share nine times in ten, but another choice of orbitals often changes a share by 10 to 60% of itself, and typically moves a centre by 0.1 eV, or by 0.3 for an early metal's d and 0.7 for a metal's p."}, "notes": ["Our DFT code projects the states on free atoms' orbitals, made orthogonal by Löwdin's method, and our own script averages over energy, so counts and shares are approximate.", "A shell's centre is the mean energy of the middle 80% of its filled states, over all its element's atoms, and its marks are the means around their 10% and 90% points. Its count includes its share of the bonds, so a formally empty shell has one too.", "What a shell has below the lowest energy that is counted, as in the 2s bands of N, O and F, is left out, so its count can be short.", "Energies are from the valence-band top, and states are counted down to −12 eV. A shell may have gaps between its marks, so its centre is a mean and needn't be a level. Weight in a distant band can pull a mark far out, and the centre too.", "The shares of the highest filled and the lowest empty state are means over any states that are degenerate with them. Those within 0.3 eV can differ, since a flatter band nearby can outweigh that state.", "The rest of the states lies in shells that aren't named, such as most elements' outer s, or in no orbital, as between the atoms. Most metals' empty p shells aren't projected on, so their neighbours' counts and shares take in part of that weight.", "The empty d shell of Ca is projected on for the shares, and not for the counts.", "The d shell of Ca is wide enough to take in part of the neighbours' states, so its weight in the filled states can be too high.", "The remaining notes are on the crystal's structure and ground state.", "r²SCAN can choose the wrong magnetic order, or give one to a crystal that really has none."], "caution": "The crystal's structure or ground state is in some doubt; see the notes after the results.", "values": {"filled_shells": {"Ru 4d": {"electrons_per_atom": 5.5, "centre_eV": -4.39, "lower_mark_eV": -7.0, "upper_mark_eV": -0.6}, "O 2p": {"electrons_per_atom": 5.0, "centre_eV": -3.13, "lower_mark_eV": -6.3, "upper_mark_eV": -1.0}}, "shares_within_0.3_eV_of_the_valence_band_top_percent": {"O 2p": 56, "Ru 4d": 39, "Ca 3d": 3, "the rest": 3}, "shares_within_0.3_eV_of_the_conduction_band_bottom_percent": {"Ru 4d": 67, "O 2p": 27, "Ca 3d": 1, "the rest": 5}, "shares_of_the_highest_filled_state_percent": {"O 2p": 61, "Ru 4d": 35, "Ca 3d": 2, "the rest": 2}, "shares_of_the_lowest_empty_state_percent": {"Ru 4d": 69, "O 2p": 25, "Ca 3d": 1, "the rest": 5}}, "structure": {"cell": {"a": 10.087, "b": 7.385, "c": 7.158}, "sites": [["Ca", "4a", 0, 0, 0], ["Ca", "4b", 0.25, 0.2316, 0.2523], ["Ru", "4a", 0, 0, 0.5037], ["Ru", "4b", 0.25, 0.7497, 0.7536], ["O", "4b", 0.25, 0.6631, 0.5013], ["O", "8c", 0.0949, 0.229, 0.5], ["O", "8c", 0.1173, 0.57, 0.2031], ["O", "8c", 0.1186, 0.5609, 0.7931]], "relaxed_in": "r²SCAN", "starting_structure": "a guess, made by putting other elements into another crystal's structure, and relaxing or resizing it with learned potentials"}, "ground_state": {"method": "r²SCAN", "program": "our DFT code", "energy_above_hull_meV_per_atom": 0, "magnetic_order": "antiferromagnetic"}, "notes_on_the_results": {"notes": ["The remaining notes are on the crystal's structure and ground state.", "The crystal's relaxation began in space group Imma with 22 atoms in the primitive cell, and didn't keep that symmetry.", "Without a U, the gap in r²SCAN of a compound with moments on an open d shell can be several times too narrow.", "The ground state leaves out spin–orbit coupling, which is strong on Ru, and can change or remove the moments, and with them the order and any gap."]}, "run_times": {"this_property": ["Our DFT code, r²SCAN single point with density of states, 2 runs (44 atoms, 48 k-points, 384-point k-mesh for the density of states, spin-polarised): 8.5 to 8.6 min each on 16 vCPUs (AMD EPYC).", "Of these, the runs added for the analysis of the shells (methods run: r²SCAN) used 2.3 vCPU-hours.", "Of these, the runs added for the analysis of the band edges (methods run: r²SCAN) used 2.3 vCPU-hours.", "A calculation may also rest on runs that weren't added for it."]}}